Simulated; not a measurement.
{"series": "The (101) films of W2N (fcc metal with ordered N in half of its octahedral holes) with both faces ending in W that, as cut, lies 0.94 Å above the next layer, of N and W", "what_changes": "the thickness", "about": "These values are gathered from the members' own records, and the series may have further members that aren't given here. A pair of members is compared in the methods that have both. The methods disagree on it if two put it in opposite orders, each by more than any stated margin, and it's otherwise too close to tell if one is within that margin. Signs are counted likewise. A percentage is null where the mean size is within the margin. Agreement between methods doesn't show that they're right.", "quantities": [{"quantity": "the ballistic conductance per area along [010], in 1/(fΩ m²)", "methods_and_checks": ["Plane-wave DFT in VASP, for perfect, free-standing cuts through the crystal, relaxed in r²SCAN in their shortest repeat, and scaled to each other method's lattice. PBEsol+SOC has spin–orbit coupling. Sizes are nominal. The ballistic conductance counts the open channels at 300 K, and isn't a resistivity. It hasn't been checked against measurements."], "members": [{"member": "0.38 nm, of W4N2", "r²SCAN": 0.658, "PBEsol": 0.733, "RPBE": 0.708, "PBEsol+SOC": 0.688}, {"member": "0.75 nm, of W8N4", "note": "It has moments in r²SCAN, unlike the bulk in these runs. r²SCAN tends to overestimate a metal's moments, so they may be too large or spurious. The methods differ by over half on the largest moment, which is part of their spread. In r²SCAN two starts ended in different states of the spins, and this is the lowest that we found.", "r²SCAN": 0.529, "PBEsol": 0.591, "RPBE": 0.568, "PBEsol+SOC": 0.534}, {"member": "1.13 nm, of W12N6", "note": "It has moments in r²SCAN, unlike the bulk in these runs. r²SCAN tends to overestimate a metal's moments, so they may be too large or spurious. The methods differ by over half on the largest moment, which is part of their spread.", "r²SCAN": 0.433, "PBEsol": 0.488, "RPBE": 0.453, "PBEsol+SOC": 0.408}], "agreement": {"margin": 0.03, "all methods": {"on_each_member's_sign": {"agree": 3, "disagree": 0}, "on_each_pair's_order": {"agree": 3, "disagree": 0}}, "PBEsol against r²SCAN": {"on_each_member's_sign": {"agree": 3, "disagree": 0}, "on_each_pair's_order": {"agree": 3, "disagree": 0}, "mean_difference": 0.064, "mean_absolute_difference_as_percent_of_the_mean_size": 11.9, "mean_absolute_difference_in_changes_between_members_as_percent_of_their_mean_size": 8.9}, "RPBE against r²SCAN": {"on_each_member's_sign": {"agree": 3, "disagree": 0}, "on_each_pair's_order": {"agree": 3, "disagree": 0}, "mean_difference": 0.0363, "mean_absolute_difference_as_percent_of_the_mean_size": 6.7, "mean_absolute_difference_in_changes_between_members_as_percent_of_their_mean_size": 13.3}, "PBEsol+SOC against r²SCAN": {"on_each_member's_sign": {"agree": 3, "disagree": 0}, "on_each_pair's_order": {"agree": 3, "disagree": 0}, "mean_difference": 0.00333, "mean_absolute_difference_as_percent_of_the_mean_size": 3.7, "mean_absolute_difference_in_changes_between_members_as_percent_of_their_mean_size": 24.4}}}, {"quantity": "the ballistic conductance per area along [1-1-1], in 1/(fΩ m²)", "methods_and_checks": ["Plane-wave DFT in VASP, for perfect, free-standing cuts through the crystal, relaxed in r²SCAN in their shortest repeat, and scaled to each other method's lattice. PBEsol+SOC has spin–orbit coupling. Sizes are nominal. The ballistic conductance counts the open channels at 300 K, and isn't a resistivity. It hasn't been checked against measurements."], "members": [{"member": "0.38 nm, of W4N2", "r²SCAN": 1.02, "PBEsol": 1.09, "RPBE": 1.06, "PBEsol+SOC": 1.03}, {"member": "0.75 nm, of W8N4", "note": "It has moments in r²SCAN, unlike the bulk in these runs. r²SCAN tends to overestimate a metal's moments, so they may be too large or spurious. The methods differ by over half on the largest moment, which is part of their spread. In r²SCAN two starts ended in different states of the spins, and this is the lowest that we found.", "r²SCAN": 0.44, "PBEsol": 0.496, "RPBE": 0.455, "PBEsol+SOC": 0.431}, {"member": "1.13 nm, of W12N6", "note": "It has moments in r²SCAN, unlike the bulk in these runs. r²SCAN tends to overestimate a metal's moments, so they may be too large or spurious. The methods differ by over half on the largest moment, which is part of their spread.", "r²SCAN": 0.392, "PBEsol": 0.442, "RPBE": 0.414, "PBEsol+SOC": 0.382}], "agreement": {"margin": 0.02, "all methods": {"on_each_member's_sign": {"agree": 3, "disagree": 0}, "on_each_pair's_order": {"agree": 3, "disagree": 0}}, "PBEsol against r²SCAN": {"on_each_member's_sign": {"agree": 3, "disagree": 0}, "on_each_pair's_order": {"agree": 3, "disagree": 0}, "mean_difference": 0.0587, "mean_absolute_difference_as_percent_of_the_mean_size": 9.5, "mean_absolute_difference_in_changes_between_members_as_percent_of_their_mean_size": 3.2}, "RPBE against r²SCAN": {"on_each_member's_sign": {"agree": 3, "disagree": 0}, "on_each_pair's_order": {"agree": 3, "disagree": 0}, "mean_difference": 0.0257, "mean_absolute_difference_as_percent_of_the_mean_size": 4.2, "mean_absolute_difference_in_changes_between_members_as_percent_of_their_mean_size": 4.0}, "PBEsol+SOC against r²SCAN": {"on_each_member's_sign": {"agree": 3, "disagree": 0}, "on_each_pair's_order": {"agree": 3, "disagree": 0}, "mean_difference": -0.003, "mean_absolute_difference_as_percent_of_the_mean_size": 1.6, "mean_absolute_difference_in_changes_between_members_as_percent_of_their_mean_size": 3.2}}}, {"quantity": "the excess energy over the bulk and any surplus element, for the nominal surface, as a mean of both faces, in J/m²", "methods_and_checks": ["Plane-wave DFT in VASP, for perfect, free-standing cuts through the crystal, relaxed in r²SCAN in their shortest repeat, and scaled to each other method's lattice. PBEsol+SOC has spin–orbit coupling. Sizes are nominal. The ballistic conductance counts the open channels at 300 K, and isn't a resistivity. It hasn't been checked against measurements."], "members": [{"member": "0.38 nm, of W4N2", "r²SCAN": 3.31, "PBEsol": 3.44, "RPBE": 2.85}, {"member": "0.75 nm, of W8N4", "note": "It has moments in r²SCAN, unlike the bulk in these runs. r²SCAN tends to overestimate a metal's moments, so they may be too large or spurious. The methods differ by over half on the largest moment, which is part of their spread. In r²SCAN two starts ended in different states of the spins, and this is the lowest that we found.", "r²SCAN": 3.21, "PBEsol": 3.38, "RPBE": 2.79}, {"member": "1.13 nm, of W12N6", "note": "It has moments in r²SCAN, unlike the bulk in these runs. r²SCAN tends to overestimate a metal's moments, so they may be too large or spurious. The methods differ by over half on the largest moment, which is part of their spread.", "r²SCAN": 3.18, "PBEsol": 3.36, "RPBE": 2.76}], "agreement": {"margin": 0.03, "all methods": {"on_each_member's_sign": {"agree": 3, "disagree": 0}, "on_each_pair's_order": {"agree": 2, "disagree": 0, "too_close_to_tell": 1}}, "PBEsol against r²SCAN": {"on_each_member's_sign": {"agree": 3, "disagree": 0}, "on_each_pair's_order": {"agree": 2, "disagree": 0, "too_close_to_tell": 1}, "mean_difference": 0.16, "mean_absolute_difference_as_percent_of_the_mean_size": 4.9, "mean_absolute_difference_in_changes_between_members_as_percent_of_their_mean_size": 38.5}, "RPBE against r²SCAN": {"on_each_member's_sign": {"agree": 3, "disagree": 0}, "on_each_pair's_order": {"agree": 2, "disagree": 0, "too_close_to_tell": 1}, "mean_difference": -0.433, "mean_absolute_difference_as_percent_of_the_mean_size": 13.4, "mean_absolute_difference_in_changes_between_members_as_percent_of_their_mean_size": 30.8}}}]}